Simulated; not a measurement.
{"formula": "HfNb6Cl18", "space_group": "R-3", "property": "effective masses", "method": {"name": "r²SCAN+rVV10 without spin–orbit coupling or phonons, as the bare bands' conductivity masses, averaged over each edge's carriers at 300 K", "program": "The DFT code and BoltzTraP2 26.3.1"}, "notes": ["A carrier's mass is the harmonic mean over directions.", "The distance to the next band is the least at one k-point, among the states within 0.1 eV of the edge.", "A density-of-states mass gives the effective density of states at 300 K, and can lie under the conductivity mass where a band isn't parabolic.", "Coordinates of k are in the reciprocal axes of the conventional cell.", "The remaining notes are on the crystal's structure and ground state.", "The gap of a halide in r²SCAN+rVV10 is typically 25 to 35% too narrow, by our tests."], "caution": "Some of these results are doubtful; see the notes after them.", "structure": {"cell": {"a": 9.208, "c": 24.986}, "sites": [["Hf", "3a", 0, 0, 0], ["Nb", "18f", 0.0452, 0.1995, 0.5472], ["Cl", "18f", 0.0315, 0.2329, 0.9436], ["Cl", "18f", 0.0478, 0.2459, 0.1679], ["Cl", "18f", 0.053, 0.236, 0.3882]], "relaxed_in": "r²SCAN+rVV10", "starting_structure": "a guess, made by putting other elements into another crystal's structure, and relaxing or resizing it with learned potentials"}, "values": {"electron_mass_mₑ": 16, "electron_masses_by_direction_mₑ": {"in the ab plane": 16, "along c": 16}, "electron_density_of_states_mass_mₑ": 14, "effective_density_of_conduction_states_at_300_K_per_cm3": 1.3e+21, "conduction_bottom_at": "zone-boundary point k = (0.5, 0, 0.5)", "distance_to_the_next_conduction_band_eV": 0.0, "hole_mass_mₑ": 9.6, "hole_masses_by_direction_mₑ": {"in the ab plane": 14, "along c": 6.0}, "hole_density_of_states_mass_mₑ": 5.4, "effective_density_of_valence_states_at_300_K_per_cm3": 3.2e+20, "valence_top_at": "zone-boundary point k = (0, 0, 1.5)", "distance_to_the_next_valence_band_eV": 1.11}, "ground_state": {"method": "r²SCAN+rVV10", "program": "dft", "energy_above_hull_meV_per_atom": 0, "magnetic_order": "none"}, "notes_on_the_results": {"notes": ["A check of the slopes at some points suggests that the interpolation makes the electrons about 10% too heavy."], "on_the_method": {"known_error": "We have no test on bands as narrow as its electrons' and holes', whose masses depend strongly on the functional, and whose real carriers often hop as small polarons."}}, "run_times": {"this_property": ["r²SCAN+rVV10 single point with band energies, 5 runs (25 atoms, 16 k-points): from 9 s (bands at 18 k-points) to 1.7 min (bands at 320 k-points) on 16 vCPUs (Intel Xeon), summing to 4.0 min.", "BoltzTraP2, band interpolation and Boltzmann transport (25 atoms, 11 bands, 118 irreducible k-points): 4 s on 4 vCPUs (AMD EPYC).", "Together these used 65 vCPU-minutes."]}}